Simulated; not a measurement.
{"material": "C2/m MgV₂O₆(001) on R-3m RbSmO₂(0001)", "family": "junctions of semiconductors and insulators", "design": {"substrate": "RbSmO2", "film": "MgV2O6", "fit": 1}, "method": "One abrupt interface between two stoichiometric slabs in vacuum, at 0 K, with the film strained to the substrate. Indices are on the axes of each space group's standard setting. Each crystal was relaxed beforehand in r²SCAN+rVV10 in VASP. The learned potential PET-MAD ranked its faces and endings, and with D3 chose the arrangement, and but for magnetic metals and some other magnets set the film's thinning and inner displacements and each slab's far face, which DFT holds as they are. r²SCAN+rVV10 in our DFT code (PAW, 480 eV, dipole correction) relaxed up to 6 Å on each side of the interface, and the same atoms of each slab alone, for up to three pairs of endings. The values are those of the pair with the highest work of separation less the cost of its two cuts, which is the potential's less what the bare slabs gain in DFT. Band edges are those of the unstrained bulk crystals in HSE06, plus any spin–orbit shift from r²SCAN in VASP, lined up by the atoms' potentials in each slab's middle, and followed to the interface along any field there.", "check_against_measurements": {"summary": "The valence offsets were compared with published measurements on 103 pairs, whatever face was measured, and the conduction offsets on 40, many of them derived from measured gaps. They were 0.91 and 0.93 eV off (root mean square). Half of the valence offsets were within 0.38 eV, but 19 missed by over 1 eV, and the worst by 3.9 eV. Sorted afterwards, those with a face that is said to be made neutral by a partly filled plane, or with a warning of a field, did no better than predicting no change, and those with a gap of over 6 eV were about 1.2 eV off. The work and the dipole are unchecked. About a fifth of the library was added after this comparison: most of its magnets, ordered alloys and semimetals, every crystal of over 24 atoms, and those with Pr, Nd or a noble gas.", "properties": {"valence offset": {"bar": "missed, with a mean error in a change of 0.92 eV, against a bar of 0.35 and 1.76 for predicting no change", "least_change_taken_as_resolved": "0.95 eV"}, "conduction offset": {"bar": "missed, with a mean error in a change of 0.70 eV, against a bar of 0.35 and 1.42 for predicting no change", "least_change_taken_as_resolved": "0.95 eV"}}}, "known_limit": "Where our DFT code holds a lanthanide's 4f shell in the core, it uses pslibrary's PAW files with an added f projector. That projector was set by agreement with VASP, so a repeat in VASP isn't wholly independent. Our DFT code often warns that a k-mesh, which is shifted off Γ, lacks the crystal's symmetry. For 107 bulk crystals with that warning, the HSE06 gaps were within 0.1 eV of VASP's. Its effect on the slabs is untested.", "warnings": ["The 4f electrons of Sm are held in the core, as for a trivalent atom, by pslibrary's PAW files with an added f projector that was set by agreement with VASP.", "Nothing tests how far the two crystals would react in time, or whether this interface could be grown. Other faces, endings or oxygen contents can give very different values."], "caution": "Some of these results are doubtful; see the notes after them.", "substrate": {"formula": "RbSmO2", "space_group": "R-3m", "lattice_lengths_A": [3.572, 3.572, 19.51], "face": "(0001)", "cells_in_the_ending": 2, "outer_planes_before_relaxing": "Rb, O₂ at 2.1 Å", "on_the_relaxed_bare_face": "each element's outermost atom lies at a depth of 0.0 Å for Rb, 1.7 Å for O and 2.9 Å for Sm", "hse06_gap_eV": 4.88, "r2scan_rvv10_gap_without_spin_orbit_coupling_eV": 3.89, "spin_orbit_coupling_included": true, "bare_ionisation_energy_eV": 2.38, "bare_electron_affinity_eV": -2.51}, "film": {"formula": "MgV2O6", "space_group": "C2/m", "lattice_lengths_A": [9.242, 3.469, 6.634], "face": "(001)", "cells_in_the_ending": 1, "outer_planes_before_relaxing": "O, V at 0.5 Å, O at 0.9 Å, O at 2.0 Å", "on_the_relaxed_bare_face": "each element's outermost atom lies at a depth of 0.0 Å for O, 0.6 Å for V and 2.7 Å for Mg", "note": "The lattice lengths are the unstrained crystal's, and the bare levels the strained film's.", "hse06_gap_eV": 3.98, "r2scan_rvv10_gap_without_spin_orbit_coupling_eV": 2.85, "spin_orbit_coupling_included": false, "bare_ionisation_energy_eV": 7.89, "bare_electron_affinity_eV": 3.91}, "fit": "4 cells of MgV₂O₆(001) on 6 of RbSmO₂(0001), with [010] along [11-20], in 66.3 Å² and 180 atoms; the film is strained by +3.0% and +0.4% in the plane and −1.8% along its normal", "values": {"valence_offset_eV": -2.72, "conduction_offset_eV": -3.62, "work_of_separation_J_per_m2": 0.31, "shortest_distance_across_A": 2.93, "interface_dipole_eV": 2.8, "alignment": "staggered (type II), with the lower conduction edge in MgV₂O₆ and the higher valence edge in RbSmO₂"}, "standard_errors": {}, "definitions": {"valence_offset_eV": "The film's valence edge less the substrate's.", "conduction_offset_eV": "The film's conduction edge less the substrate's.", "work_of_separation_J_per_m2": "The energy to part the interface into two relaxed slabs, with the film still strained.", "shortest_distance_across_A": "The shortest distance between an atom of the substrate and one of the film.", "interface_dipole_eV": "How far joining raises the film's levels against the substrate's, from where a common vacuum level puts them."}, "search": ["the learned potential PET-MAD, with D3's dispersion, relaxed 32 placings, and has a work of separation of 0.52 J/m² for this one", "RbSmO₂(0001) is made neutral by a partly filled outer plane, and ends, before relaxing and in 2 cells of its face, in Rb, O₂ at 2.1 Å", "MgV₂O₆ ends, before relaxing and in one cell of its face, in O, V at 0.5 Å, O at 0.9 Å, O at 2.0 Å", "the potential has no spin, and was given Y in place of Sm"], "other_endings": [], "bonding": "shortest distance across 2.93 Å (O–Rb, the film's atom first); contacts within 1.17 times their covalent radii and 0.7 Å of both atoms' shortest: O–Rb 6.0 per nm² at 2.93–3.28 Å, V–Rb 1.5 per nm² at 3.31 Å", "structure": {"cell_A": [[-1.786, 3.093, 0.0], [-16.074, -9.28, 0.0], [0.0, 0.0, 53.76]], "symbols": "Rb O O Sm Sm O O Rb Rb O O Sm Sm O O Rb Rb O O Sm Sm O O Rb Rb O O Sm Sm O O Rb Rb O O Sm Sm O O Rb Rb O O Sm Sm O O Rb Rb O O Sm Sm O O Rb Rb O O Sm Sm O O Rb Rb O O Sm Sm O O Rb O V O O Mg O O V O O V O O Mg O O V O O V O O Mg O O V O O V O O Mg O O V O O V O O Mg O O V O O V O O Mg O O V O O V O O Mg O O V O O V O O Mg O O V O O V O O Mg O O V O O V O O Mg O O V O O V O O Mg O O V O O V O O Mg O O V O", "substrate_atoms": 72, "positions_from_the_learned_potential_A": [[-3.7, -0.08, 7.42], [-5.32, -1.01, 9.35], [-1.86, -1.07, 9.23], [-1.78, 1.04, 10.3], [-3.59, -2.07, 10.44], [-3.55, 0.01, 11.53], [-0.04, -0.02, 11.47], [-1.79, -1.03, 13.56], [-5.36, -1.03, 13.56], [-3.57, -2.06, 15.63], [-1.79, 1.03, 15.63], [-0.0, 0.0, 16.81], [-3.57, 0.0, 16.81], [-1.79, -1.03, 17.99], [-5.36, -1.03, 17.99], [-1.79, 1.03, 20.06], [-3.57, -2.06, 20.06], [-3.59, -0.01, 22.0], [-5.34, -3.08, 22.07], [-5.39, -1.05, 23.29], [-1.77, -1.02, 23.14], [-1.84, 1.0, 24.2], [-3.51, -2.02, 24.3], [-3.46, 0.08, 26.17], [-9.06, -3.17, 7.42], [-10.67, -4.1, 9.35], [-7.22, -4.17, 9.23], [-7.13, -2.06, 10.3], [-8.95, -5.17, 10.44], [-8.91, -3.08, 11.53], [-5.4, -3.12, 11.47], [-7.14, -4.12, 13.56], [-10.72, -4.12, 13.56], [-8.93, -5.16, 15.63], [-7.14, -2.06, 15.63], [-5.36, -3.09, 16.81], [-8.93, -3.09, 16.81], [-7.14, -4.12, 17.99], [-10.72, -4.12, 17.99], [-7.14, -2.06, 20.06], [-8.93, -5.16, 20.06], [-8.96, -3.11, 22.01], [-10.7, -6.17, 22.06], [-10.75, -4.14, 23.28], [-7.14, -4.12, 23.18], [-7.2, -2.09, 24.23], [-8.89, -5.13, 24.31], [-8.96, -3.1, 26.23], [-14.42, -6.27, 7.42], [-16.03, -7.19, 9.35], [-12.58, -7.26, 9.23], [-12.49, -5.15, 10.3], [-14.31, -8.26, 10.44], [-14.27, -6.17, 11.53], [-10.76, -6.21, 11.47], [-12.5, -7.22, 13.56], [-16.07, -7.22, 13.56], [-14.29, -8.25, 15.63], [-12.5, -5.16, 15.63], [-10.72, -6.19, 16.81], [-14.29, -6.19, 16.81], [-12.5, -7.22, 17.99], [-16.07, -7.22, 17.99], [-12.5, -5.16, 20.06], [-14.29, -8.25, 20.06], [-14.31, -6.2, 22.02], [-16.04, -9.26, 22.07], [-16.09, -7.23, 23.3], [-12.5, -7.21, 23.17], [-12.55, -5.18, 24.22], [-14.22, -8.21, 24.34], [-14.17, -6.11, 26.27], [-1.31, -0.61, 46.34], [-2.39, 0.83, 45.75], [-3.74, 0.05, 45.27], [-1.6, 1.29, 44.36], [-4.72, -0.51, 43.61], [-2.83, -1.48, 42.92], [-0.7, -0.27, 41.89], [-2.12, -1.08, 41.48], [-3.25, 0.34, 41.0], [-3.55, -1.91, 40.2], [-4.68, -0.5, 39.73], [-1.22, -0.48, 39.33], [-3.96, -0.13, 38.27], [-2.1, -1.07, 37.62], [-2.02, 1.1, 36.97], [-2.98, -1.64, 35.9], [-4.43, -2.4, 35.5], [-0.65, -0.22, 35.03], [-2.73, 0.62, 34.23], [-2.07, -1.07, 33.79], [-3.49, -1.87, 33.39], [-1.37, -0.66, 32.32], [-1.36, 1.41, 31.74], [-4.34, -0.31, 31.0], [-2.23, 0.91, 29.98], [-3.61, 0.13, 29.59], [-2.9, -1.55, 28.92], [-9.35, -5.25, 46.34], [-10.43, -3.81, 45.75], [-11.77, -4.59, 45.27], [-9.63, -3.35, 44.36], [-12.76, -5.15, 43.61], [-10.87, -6.12, 42.92], [-8.74, -4.91, 41.89], [-10.16, -5.72, 41.48], [-11.28, -4.3, 41.0], [-11.58, -6.55, 40.2], [-12.71, -5.14, 39.73], [-9.25, -5.12, 39.33], [-11.99, -4.77, 38.27], [-10.14, -5.71, 37.62], [-10.06, -3.54, 36.97], [-11.01, -6.28, 35.9], [-12.46, -7.04, 35.5], [-8.68, -4.86, 35.03], [-10.77, -4.02, 34.23], [-10.11, -5.71, 33.77], [-11.52, -6.5, 33.33], [-9.39, -5.29, 32.3], [-9.38, -3.22, 31.7], [-12.4, -4.95, 30.83], [-10.25, -3.71, 29.92], [-11.61, -4.49, 29.46], [-10.9, -6.15, 28.79], [-14.26, -6.02, 46.34], [-13.56, -7.68, 45.75], [-14.9, -8.46, 45.27], [-12.76, -7.22, 44.36], [-15.88, -9.02, 43.61], [-15.78, -6.9, 42.92], [-13.65, -5.68, 41.89], [-15.07, -6.49, 41.48], [-14.41, -8.16, 41.0], [-16.5, -7.32, 40.2], [-15.84, -9.01, 39.73], [-14.16, -5.9, 39.33], [-15.12, -8.64, 38.27], [-15.05, -6.48, 37.62], [-13.18, -7.41, 36.97], [-15.92, -7.06, 35.9], [-1.3, 1.46, 35.5], [-13.6, -5.63, 35.03], [-13.9, -7.89, 34.23], [-15.01, -6.48, 33.77], [-16.43, -7.28, 33.35], [-14.3, -6.06, 32.3], [-12.51, -7.09, 31.69], [-15.53, -8.82, 30.92], [-13.39, -7.6, 29.92], [-14.78, -8.38, 29.52], [-15.84, -6.95, 28.87], [-6.22, -1.38, 46.34], [-5.52, -3.04, 45.75], [-6.86, -3.81, 45.27], [-4.72, -2.58, 44.36], [-7.85, -4.38, 43.61], [-7.74, -2.26, 42.92], [-5.62, -1.04, 41.89], [-7.03, -1.85, 41.48], [-6.37, -3.52, 41.0], [-8.46, -2.68, 40.2], [-7.8, -4.37, 39.73], [-6.13, -1.26, 39.33], [-7.08, -4.0, 38.27], [-7.01, -1.84, 37.62], [-5.15, -2.77, 36.97], [-7.89, -2.42, 35.9], [-9.34, -3.18, 35.5], [-5.56, -0.99, 35.03], [-5.86, -3.25, 34.23], [-7.0, -1.85, 33.79], [-8.41, -2.65, 33.35], [-6.28, -1.43, 32.33], [-4.49, -2.46, 31.78], [-7.47, -4.18, 30.88], [-5.31, -2.93, 30.0], [-6.66, -3.7, 29.53], [-7.74, -2.28, 28.86]], "relaxed_positions_A": [[-3.7, -0.08, 7.42], [-5.32, -1.01, 9.35], [-1.86, -1.07, 9.23], [-1.78, 1.04, 10.3], [-3.59, -2.07, 10.44], [-3.55, 0.01, 11.53], [-0.04, -0.02, 11.47], [-1.79, -1.03, 13.56], [-5.36, -1.03, 13.56], [-3.57, -2.06, 15.63], [-1.79, 1.03, 15.63], [0.0, 0.0, 16.81], [-3.57, 0.0, 16.81], [-1.79, -1.03, 17.99], [-5.36, -1.03, 17.99], [-1.79, 1.03, 20.06], [-3.57, -2.06, 20.06], [-3.61, -0.02, 22.06], [-5.33, -3.07, 22.15], [-5.38, -1.04, 23.39], [-1.78, -1.03, 23.2], [-1.86, 0.99, 24.35], [-3.49, -2.01, 24.47], [-3.43, 0.09, 26.29], [-9.06, -3.17, 7.42], [-10.67, -4.1, 9.35], [-7.22, -4.17, 9.23], [-7.13, -2.06, 10.3], [-8.95, -5.17, 10.44], [-8.91, -3.08, 11.53], [-5.4, -3.12, 11.47], [-7.14, -4.12, 13.56], [-10.72, -4.12, 13.56], [-8.93, -5.16, 15.63], [-7.14, -2.06, 15.63], [-5.36, -3.09, 16.81], [-8.93, -3.09, 16.81], [-7.14, -4.12, 17.99], [-10.72, -4.12, 17.99], [-7.14, -2.06, 20.06], [-8.93, -5.16, 20.06], [-8.97, -3.11, 22.07], [-10.69, -6.17, 22.13], [-10.74, -4.14, 23.37], [-7.15, -4.12, 23.23], [-7.22, -2.1, 24.37], [-8.87, -5.12, 24.47], [-8.92, -3.08, 26.33], [-14.42, -6.27, 7.42], [-16.03, -7.19, 9.35], [-12.58, -7.26, 9.23], [-12.49, -5.15, 10.3], [-14.31, -8.26, 10.44], [-14.27, -6.17, 11.53], [-10.76, -6.21, 11.47], [-12.5, -7.22, 13.56], [-16.07, -7.22, 13.56], [-14.29, -8.25, 15.63], [-12.5, -5.16, 15.63], [-10.72, -6.19, 16.81], [-14.29, -6.19, 16.81], [-12.5, -7.22, 17.99], [-16.07, -7.22, 17.99], [-12.5, -5.16, 20.06], [-14.29, -8.25, 20.06], [-14.33, -6.21, 22.09], [-16.02, -9.25, 22.16], [-16.08, -7.22, 23.43], [-12.5, -7.22, 23.24], [-12.56, -5.19, 24.36], [-14.2, -8.2, 24.53], [-14.11, -6.08, 26.4], [-1.32, -0.61, 46.34], [-2.4, 0.82, 45.75], [-3.74, 0.05, 45.26], [-1.6, 1.28, 44.36], [-4.72, -0.52, 43.61], [-2.84, -1.49, 42.92], [-0.71, -0.27, 41.89], [-2.13, -1.08, 41.48], [-3.25, 0.34, 41.0], [-3.55, -1.92, 40.2], [-4.68, -0.51, 39.73], [-1.22, -0.49, 39.33], [-3.96, -0.14, 38.26], [-2.1, -1.07, 37.62], [-2.02, 1.09, 36.96], [-2.98, -1.65, 35.9], [-4.43, -2.41, 35.5], [-0.65, -0.22, 35.03], [-2.74, 0.62, 34.23], [-2.08, -1.07, 33.77], [-3.5, -1.88, 33.38], [-1.37, -0.66, 32.32], [-1.29, 1.45, 31.67], [-4.35, -0.31, 31.0], [-2.22, 0.91, 29.99], [-3.59, 0.13, 29.59], [-2.89, -1.54, 28.95], [-9.35, -5.25, 46.34], [-10.44, -3.82, 45.75], [-11.78, -4.59, 45.26], [-9.64, -3.36, 44.36], [-12.76, -5.16, 43.61], [-10.87, -6.13, 42.92], [-8.75, -4.91, 41.89], [-10.16, -5.72, 41.48], [-11.29, -4.3, 41.0], [-11.59, -6.56, 40.2], [-12.72, -5.15, 39.73], [-9.26, -5.13, 39.33], [-12.0, -4.78, 38.26], [-10.14, -5.71, 37.62], [-10.06, -3.55, 36.96], [-11.02, -6.29, 35.9], [-12.47, -7.05, 35.5], [-8.69, -4.86, 35.03], [-10.77, -4.02, 34.23], [-10.11, -5.71, 33.75], [-11.53, -6.51, 33.33], [-9.4, -5.29, 32.3], [-9.32, -3.18, 31.63], [-12.41, -4.96, 30.86], [-10.25, -3.71, 29.92], [-11.62, -4.5, 29.47], [-10.93, -6.17, 28.85], [-14.26, -6.02, 46.34], [-13.56, -7.69, 45.75], [-14.9, -8.46, 45.26], [-12.76, -7.22, 44.36], [-15.89, -9.03, 43.61], [-15.79, -6.9, 42.92], [-13.66, -5.69, 41.89], [-15.08, -6.49, 41.48], [-14.41, -8.17, 41.0], [-16.5, -7.33, 40.2], [-15.84, -9.01, 39.73], [-14.17, -5.9, 39.33], [-15.12, -8.64, 38.26], [-15.05, -6.49, 37.62], [-13.19, -7.42, 36.96], [-15.93, -7.06, 35.9], [-1.31, 1.46, 35.5], [-13.6, -5.64, 35.03], [-13.9, -7.89, 34.23], [-15.02, -6.48, 33.75], [-16.44, -7.28, 33.35], [-14.31, -6.07, 32.3], [-12.45, -7.05, 31.62], [-15.53, -8.83, 30.91], [-13.4, -7.6, 29.91], [-14.77, -8.39, 29.5], [-15.85, -6.96, 28.88], [-6.23, -1.38, 46.34], [-5.52, -3.05, 45.75], [-6.87, -3.82, 45.26], [-4.73, -2.58, 44.36], [-7.85, -4.39, 43.61], [-7.75, -2.26, 42.92], [-5.62, -1.05, 41.89], [-7.04, -1.85, 41.48], [-6.38, -3.53, 41.0], [-8.46, -2.69, 40.2], [-7.81, -4.37, 39.73], [-6.13, -1.26, 39.33], [-7.09, -4.0, 38.26], [-7.01, -1.85, 37.62], [-5.15, -2.78, 36.96], [-7.89, -2.42, 35.9], [-9.34, -3.18, 35.5], [-5.56, -1.0, 35.03], [-5.86, -3.25, 34.23], [-7.0, -1.85, 33.77], [-8.42, -2.65, 33.35], [-6.29, -1.44, 32.32], [-4.42, -2.42, 31.71], [-7.48, -4.18, 30.9], [-5.31, -2.93, 29.99], [-6.66, -3.71, 29.53], [-7.76, -2.28, 28.91]], "largest_force_eV_per_A": 0.06}, "notes_on_the_results": {"warnings": ["Alone, the slab of RbSmO₂ has states deep in its gap, as a face that isn't fully reconstructed does. Its bare levels, the dipole and the work may therefore be far from a real surface's, and so may the line-up where the crystals hardly bond."]}, "run_times": ["structure search with the learned potential PET-MAD and D3 (180 atoms): 427 s on 16 vCPUs (AMD EPYC).", "r²SCAN+rVV10 potentials and edges of a bulk crystal in our DFT code, 2 runs (4 to 9 atoms): 6 s each on 16 vCPUs (AMD EPYC, Intel Xeon).", "HSE06 band edges of a bulk crystal in our DFT code (4 atoms): 40 s on 16 vCPUs (AMD EPYC).", "HSE06 band edges of a bulk crystal in our DFT code (9 atoms): 11 s on 16 vCPUs (Intel Xeon).", "r²SCAN+rVV10 relaxation of a slab in our DFT code, 3 runs (72 to 180 atoms): 101 to 1,163 s each on 16 vCPUs (AMD EPYC, Intel Xeon).", "r²SCAN+rVV10 single point of a slab in our DFT code, 3 runs (72 to 180 atoms): 41 to 373 s each on 16 vCPUs (AMD EPYC)."]}